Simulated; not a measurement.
{"formula": "Y4Cu3Sb8", "space_group": "I-42m", "property": "Bader charges", "method": {"name": "r²SCAN, with Bader's analysis of the density", "program": "our DFT code", "known_error": "In our tests on over 100 crystals, our DFT code's and VASP's mean charges of an element differed by 0.01 e in the median, and by about 0.3 e at most, in perchlorates, where our DFT code's match a calculation with all the electrons."}, "notes": ["Sites are numbered by element in the order of the structure's list, and are given only where an element's atoms differ by 0.05 e or more.", "A Bader charge is not an oxidation state: in a salt it's usually smaller, and in an alloy it also counts how the atoms share the space.", "Our own script averages the atoms' charges, and gives any maximum of the density on a bond between two like atoms of a non-metal or metalloid to those atoms.", "Electrons between the atoms, as in an electride, count as an atom's unless the density has a maximum there.", "The values leave out spin–orbit coupling."], "structure": {"cell": {"a": 6.112, "c": 19.294}, "sites": [["Y", "8i", 0.2467, 0.2467, 0.1217], ["Cu", "2a", 0, 0, 0], ["Cu", "4c", 0, 0.5, 0], ["Sb", "4d", 0, 0.5, 0.25], ["Sb", "4e", 0, 0, 0.25], ["Sb", "8i", 0.2438, 0.2438, 0.4263]], "relaxed_in": "r²SCAN", "starting_structure": "a guess, made by putting other elements into another crystal's structure, and relaxing or resizing it with learned potentials"}, "values": {"mean_charges_e": {"Y": 1.69, "Cu": -0.23, "Sb": -0.76}, "charges_of_unlike_sites_e": {"Cu1": -0.17, "Cu2": -0.26, "Sb1": -0.62, "Sb2": -0.62, "Sb3": -0.9}, "mean_basin_volumes_Å3": {"Y": 16.4, "Cu": 15.2, "Sb": 31.1}}, "ground_state": {"method": "r²SCAN", "program": "our DFT code", "energy_above_hull_meV_per_atom": 5, "magnetic_order": "none"}, "run_times": {"this_property": ["Our DFT code, r²SCAN single point with Bader charges (15 atoms, 243 k-points): 58 s on 4 vCPUs (AMD EPYC)."]}}